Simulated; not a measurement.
{"series": "The cleavage of zinc-blende BeTe", "what_changes": "the plane", "about": "These values are gathered from the members' own records, and the series may have further members that aren't given here. A pair of members is compared in the methods that have both. The methods disagree on it if two put it in opposite orders, each by more than any stated margin, and it's otherwise too close to tell if one is within that margin. Signs are counted likewise. A percentage is null where the mean size is within the margin. Agreement between methods doesn't show that they're right.", "quantities": [{"quantity": "the lowest relaxed work of separation, in J/m²", "methods_and_checks": ["The work of separation is the energy to part the crystal at a cut, per unit area, and so is the sum of the two new faces' energies. The rigid one moves the two sides apart with no atom relaxed, and the traction is its slope with the opening. r²SCAN relaxed a member in VASP 6.6.1 (a patched build), and any other functional is a single point on its structures, strained to its own lattice but for HSE06 and r²SCAN+rVV10. On the cases calculated so far, the main method missed its check against published measurements, most of them taken from abstracts or at second hand: Griffith's toughness was off by 31% (0.18 MPa√m) at the median of 37 measured planes of brittle crystals, and too low in 25, and the order was right in 92% of the pairs whose measurements differ by over 30%. The plane of lowest toughness was one that is seen to cleave most readily in 36 of 47 crystals."], "members": [{"member": "(1 1 1)", "note": "The narrow slab relaxed without the dipole correction, though its faces' levels differ by 3.5 eV. With it its ions would move a little, and those levels with them. The cut's two faces differ, and charge or a field can pass between them through so thin a slab. The work may then depend on its thickness. The rigid cut has no gap, as is usual for a polar cut, whose work may be much lower with a stepped cut in a larger cell than was searched. HSE06 ended with another total moment than r²SCAN's, so its value may be another state's.", "r2SCAN": 1.25, "PBEsol": 1.343, "r2SCAN+rVV10": 1.501, "HSE06": 1.254}, {"member": "(1 0 0)", "note": "The narrow slab relaxed without the dipole correction, though its faces' levels differ by 2.7 eV. With it its ions would move a little, and those levels with them. Even in the plane's own cell, the clean faces are a reconstruction that the search found, and which may need heat to form. Relaxed as they were cut, their work without spin is 0.61 J/m², or 18%, higher. The cut's two faces differ, and charge or a field can pass between them through so thin a slab. The work may then depend on its thickness. The rigid cut has no gap, as is usual for a polar cut, whose work may be much lower with a stepped cut in a larger cell than was searched.", "r2SCAN": 1.509, "PBEsol": 1.667, "r2SCAN+rVV10": 1.763, "HSE06": 1.509}, {"member": "(1 1 0)", "r2SCAN": 0.898, "PBEsol": 1.055, "r2SCAN+rVV10": 1.163, "HSE06": 0.895}], "agreement": {"margin": 0.03, "all methods": {"on_each_member's_sign": {"agree": 3, "disagree": 0}, "on_each_pair's_order": {"agree": 3, "disagree": 0}}, "PBEsol against r2SCAN": {"on_each_member's_sign": {"agree": 3, "disagree": 0}, "on_each_pair's_order": {"agree": 3, "disagree": 0}, "mean_difference": 0.136, "mean_absolute_difference_as_percent_of_the_mean_size": 11.2, "mean_absolute_difference_in_changes_between_members_as_percent_of_their_mean_size": 10.6}, "r2SCAN+rVV10 against r2SCAN": {"on_each_member's_sign": {"agree": 3, "disagree": 0}, "on_each_pair's_order": {"agree": 3, "disagree": 0}, "mean_difference": 0.257, "mean_absolute_difference_as_percent_of_the_mean_size": 21.1, "mean_absolute_difference_in_changes_between_members_as_percent_of_their_mean_size": 2.3}, "HSE06 against r2SCAN": {"on_each_member's_sign": {"agree": 3, "disagree": 0}, "on_each_pair's_order": {"agree": 3, "disagree": 0}, "mean_difference": 0.000333, "mean_absolute_difference_as_percent_of_the_mean_size": 0.2, "mean_absolute_difference_in_changes_between_members_as_percent_of_their_mean_size": 1.1}}}, {"quantity": "the rigid work of separation, in J/m²", "methods_and_checks": ["The work of separation is the energy to part the crystal at a cut, per unit area, and so is the sum of the two new faces' energies. The rigid one moves the two sides apart with no atom relaxed, and the traction is its slope with the opening. r²SCAN relaxed a member in VASP 6.6.1 (a patched build), and any other functional is a single point on its structures, strained to its own lattice but for HSE06 and r²SCAN+rVV10. On the cases calculated so far, the main method missed its check against published measurements, most of them taken from abstracts or at second hand: Griffith's toughness was off by 31% (0.18 MPa√m) at the median of 37 measured planes of brittle crystals, and too low in 25, and the order was right in 92% of the pairs whose measurements differ by over 30%. The plane of lowest toughness was one that is seen to cleave most readily in 36 of 47 crystals."], "members": [{"member": "(1 1 1)", "note": "The narrow slab relaxed without the dipole correction, though its faces' levels differ by 3.5 eV. With it its ions would move a little, and those levels with them. The cut's two faces differ, and charge or a field can pass between them through so thin a slab. The work may then depend on its thickness. The rigid cut has no gap, as is usual for a polar cut, whose work may be much lower with a stepped cut in a larger cell than was searched. HSE06 ended with another total moment than r²SCAN's, so its value may be another state's.", "r2SCAN": 2.58, "PBEsol": 2.57, "r2SCAN+rVV10": 2.81}, {"member": "(1 0 0)", "note": "The narrow slab relaxed without the dipole correction, though its faces' levels differ by 2.7 eV. With it its ions would move a little, and those levels with them. Even in the plane's own cell, the clean faces are a reconstruction that the search found, and which may need heat to form. Relaxed as they were cut, their work without spin is 0.61 J/m², or 18%, higher. The cut's two faces differ, and charge or a field can pass between them through so thin a slab. The work may then depend on its thickness. The rigid cut has no gap, as is usual for a polar cut, whose work may be much lower with a stepped cut in a larger cell than was searched.", "r2SCAN": 3.65, "PBEsol": 3.7, "r2SCAN+rVV10": 3.88}, {"member": "(1 1 0)", "r2SCAN": 1.674, "PBEsol": 1.779, "r2SCAN+rVV10": 1.926}], "agreement": {"margin": 0.03, "all methods": {"on_each_member's_sign": {"agree": 3, "disagree": 0}, "on_each_pair's_order": {"agree": 3, "disagree": 0}}, "PBEsol against r2SCAN": {"on_each_member's_sign": {"agree": 3, "disagree": 0}, "on_each_pair's_order": {"agree": 3, "disagree": 0}, "mean_difference": 0.0483, "mean_absolute_difference_as_percent_of_the_mean_size": 2.1, "mean_absolute_difference_in_changes_between_members_as_percent_of_their_mean_size": 5.8}, "r2SCAN+rVV10 against r2SCAN": {"on_each_member's_sign": {"agree": 3, "disagree": 0}, "on_each_pair's_order": {"agree": 3, "disagree": 0}, "mean_difference": 0.237, "mean_absolute_difference_as_percent_of_the_mean_size": 9.0, "mean_absolute_difference_in_changes_between_members_as_percent_of_their_mean_size": 1.1}}}, {"quantity": "the peak of the rigid traction, in GPa", "methods_and_checks": ["The work of separation is the energy to part the crystal at a cut, per unit area, and so is the sum of the two new faces' energies. The rigid one moves the two sides apart with no atom relaxed, and the traction is its slope with the opening. r²SCAN relaxed a member in VASP 6.6.1 (a patched build), and any other functional is a single point on its structures, strained to its own lattice but for HSE06 and r²SCAN+rVV10. On the cases calculated so far, the main method missed its check against published measurements, most of them taken from abstracts or at second hand: Griffith's toughness was off by 31% (0.18 MPa√m) at the median of 37 measured planes of brittle crystals, and too low in 25, and the order was right in 92% of the pairs whose measurements differ by over 30%. The plane of lowest toughness was one that is seen to cleave most readily in 36 of 47 crystals."], "members": [{"member": "(1 1 1)", "note": "The narrow slab relaxed without the dipole correction, though its faces' levels differ by 3.5 eV. With it its ions would move a little, and those levels with them. The cut's two faces differ, and charge or a field can pass between them through so thin a slab. The work may then depend on its thickness. The rigid cut has no gap, as is usual for a polar cut, whose work may be much lower with a stepped cut in a larger cell than was searched. HSE06 ended with another total moment than r²SCAN's, so its value may be another state's.", "r2SCAN": 13.2, "PBEsol": 13.5, "r2SCAN+rVV10": 13.7}, {"member": "(1 0 0)", "note": "The narrow slab relaxed without the dipole correction, though its faces' levels differ by 2.7 eV. With it its ions would move a little, and those levels with them. Even in the plane's own cell, the clean faces are a reconstruction that the search found, and which may need heat to form. Relaxed as they were cut, their work without spin is 0.61 J/m², or 18%, higher. The cut's two faces differ, and charge or a field can pass between them through so thin a slab. The work may then depend on its thickness. The rigid cut has no gap, as is usual for a polar cut, whose work may be much lower with a stepped cut in a larger cell than was searched.", "r2SCAN": 23.2, "PBEsol": 22.7, "r2SCAN+rVV10": 23.6}, {"member": "(1 1 0)", "r2SCAN": 11.7, "PBEsol": 12.5, "r2SCAN+rVV10": 12.3}], "agreement": {"margin": 0.3, "all methods": {"on_each_member's_sign": {"agree": 3, "disagree": 0}, "on_each_pair's_order": {"agree": 3, "disagree": 0}}, "PBEsol against r2SCAN": {"on_each_member's_sign": {"agree": 3, "disagree": 0}, "on_each_pair's_order": {"agree": 3, "disagree": 0}, "mean_difference": 0.2, "mean_absolute_difference_as_percent_of_the_mean_size": 3.3, "mean_absolute_difference_in_changes_between_members_as_percent_of_their_mean_size": 11.3}, "r2SCAN+rVV10 against r2SCAN": {"on_each_member's_sign": {"agree": 3, "disagree": 0}, "on_each_pair's_order": {"agree": 3, "disagree": 0}, "mean_difference": 0.5, "mean_absolute_difference_as_percent_of_the_mean_size": 3.1, "mean_absolute_difference_in_changes_between_members_as_percent_of_their_mean_size": 1.7}}}, {"quantity": "Griffith's toughness at its least, in MPa√m", "methods_and_checks": ["The work of separation is the energy to part the crystal at a cut, per unit area, and so is the sum of the two new faces' energies. The rigid one moves the two sides apart with no atom relaxed, and the traction is its slope with the opening. r²SCAN relaxed a member in VASP 6.6.1 (a patched build), and any other functional is a single point on its structures, strained to its own lattice but for HSE06 and r²SCAN+rVV10. On the cases calculated so far, the main method missed its check against published measurements, most of them taken from abstracts or at second hand: Griffith's toughness was off by 31% (0.18 MPa√m) at the median of 37 measured planes of brittle crystals, and too low in 25, and the order was right in 92% of the pairs whose measurements differ by over 30%. The plane of lowest toughness was one that is seen to cleave most readily in 36 of 47 crystals."], "members": [{"member": "(1 1 1)", "note": "The narrow slab relaxed without the dipole correction, though its faces' levels differ by 3.5 eV. With it its ions would move a little, and those levels with them. The cut's two faces differ, and charge or a field can pass between them through so thin a slab. The work may then depend on its thickness. The rigid cut has no gap, as is usual for a polar cut, whose work may be much lower with a stepped cut in a larger cell than was searched. HSE06 ended with another total moment than r²SCAN's, so its value may be another state's.", "r2SCAN": 0.371}, {"member": "(1 0 0)", "note": "The narrow slab relaxed without the dipole correction, though its faces' levels differ by 2.7 eV. With it its ions would move a little, and those levels with them. Even in the plane's own cell, the clean faces are a reconstruction that the search found, and which may need heat to form. Relaxed as they were cut, their work without spin is 0.61 J/m², or 18%, higher. The cut's two faces differ, and charge or a field can pass between them through so thin a slab. The work may then depend on its thickness. The rigid cut has no gap, as is usual for a polar cut, whose work may be much lower with a stepped cut in a larger cell than was searched.", "r2SCAN": 0.392}, {"member": "(1 1 0)", "r2SCAN": 0.302}]}]}